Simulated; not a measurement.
{"formula": "AgRh2F12", "space_group": "P-1", "property": "Bader charges", "method": {"name": "r²SCAN+rVV10, with Bader's analysis of the density", "program": "our DFT code", "known_error": "In our tests on over 100 crystals, our DFT code's and VASP's mean charges of an element differed by 0.01 e in the median, and by about 0.3 e at most, in perchlorates, where our DFT code's match a calculation with all the electrons."}, "notes": ["Sites are numbered by element in the order of the structure's list, and are given only where an element's atoms differ by 0.05 e or more.", "A Bader charge is not an oxidation state: in a salt it's usually smaller, and in an alloy it also counts how the atoms share the space.", "Our own script averages the atoms' charges, and gives any maximum of the density on a bond between two like atoms of a non-metal or metalloid to those atoms.", "Electrons between the atoms, as in an electride, count as an atom's unless the density has a maximum there.", "The remaining notes are on the crystal's structure and ground state.", "Without a U, r²SCAN+rVV10 can turn an insulating oxide or halide with moments into a metal.", "r²SCAN+rVV10 can give a metal moments that are too large, or that the real one lacks, and can choose the wrong order."], "caution": "The crystal's structure or ground state is in some doubt; see the notes after the results.", "values": {"mean_charges_e": {"Ag": 1.3, "Rh": 2.28, "F": -0.49}, "charges_of_unlike_sites_e": {"F1": -0.45, "F2": -0.44, "F3": -0.55, "F4": -0.4, "F5": -0.55, "F6": -0.55}, "mean_basin_volumes_Å3": {"Ag": 14.9, "Rh": 9.5, "F": 13.5}}, "structure": {"cell": {"a": 4.954, "b": 5.535, "c": 8.475, "alpha": 75.91, "beta": 90.57, "gamma": 61.66}, "sites": [["Ag", "1a", 0, 0, 0], ["Rh", "2i", 0.25, 0.5137, 0.7363], ["F", "2i", 0.1741, 0.2596, 0.2906], ["F", "2i", 0.2126, 0.2773, 0.6296], ["F", "2i", 0.2419, 0.2822, 0.9366], ["F", "2i", 0.2824, 0.7433, 0.5533], ["F", "2i", 0.3083, 0.7359, 0.8617], ["F", "2i", 0.3075, 0.734, 0.2278]], "relaxed_in": "r²SCAN+rVV10", "starting_structure": "a guess, made by putting other elements into another crystal's structure, and relaxing or resizing it with learned potentials"}, "ground_state": {"method": "r²SCAN+rVV10", "program": "our DFT code", "energy_above_hull_meV_per_atom": 0, "magnetic_order": "ferromagnetic", "kind_of_order_is_decided_in_this_method": false}, "notes_on_the_results": {"notes": ["The remaining notes are on the crystal's structure and ground state.", "The magnetic order is undecided, since the lowest states are too close to rank with confidence.", "The ground state leaves out spin–orbit coupling, which is strong on Rh, and can change or remove the moments, and with them the order and any gap."]}, "run_times": {"this_property": ["Our DFT code, r²SCAN+rVV10 single point with Bader charges (15 atoms, 540 k-points, spin-polarised): 2.2 min on 16 vCPUs (AMD EPYC)."]}}